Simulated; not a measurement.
{"series": "Adsorption of CH4 on GaN(10-10)", "what_changes": "how the surface is ended", "about": "These values are gathered from the members' own records, and the series may have further members that aren't given here. A pair of members is compared in the methods that have both. The methods disagree on it if two put it in opposite orders, each by more than any stated margin, and it's otherwise too close to tell if one is within that margin. Signs are counted likewise. A percentage is null where the mean size is within the margin. Agreement between methods doesn't show that they're right.", "quantities": [{"quantity": "adsorption energy, in eV", "methods_and_checks": ["Plane-wave PAW DFT, with one adsorbate in a periodic slab's cell. A learned potential proposed the poses, r²SCAN+rVV10 relaxed the best, and the other functionals took its lowest structure, which they relaxed again on metals and left as it was elsewhere, so another form may be lower in them. Each value is for the lowest structure found in which the adsorbate stays whole, counted from the clean slab and the free adsorbate, and is negative for binding. A member that reacted in every start, or in effect in its lowest structure, is missing. Reactions weren't searched for and no barrier was calculated, so a member with no remark on a lower product may be only metastable too. Members can also differ in their cell, as each one's coverage shows, and unlike surfaces in their slab's thickness and in how fully they're ended."], "members": [{"member": "bare GaN(10-10)", "note": "1.0 per nm²; no bond to the surface; its class is unchecked against measurements", "r²SCAN+rVV10": -0.28, "rev-vdW-DF2": -0.2, "RPBE-D3": -0.21, "HSE06-D3": -0.29, "ωB97M-V": -0.3}, {"member": "GaN(10-10), with one F on each top Ga and one H on each top N", "note": "1.0 per nm²; no bond to the surface; its class is unchecked against measurements", "r²SCAN+rVV10": -0.24, "rev-vdW-DF2": -0.18, "RPBE-D3": -0.23, "HSE06-D3": -0.24, "ωB97M-V": -0.25}, {"member": "GaN(10-10), with one NH₂ on each top Ga and one H on each top N", "note": "1.0 per nm²; no bond to the surface; its class is unchecked against measurements", "r²SCAN+rVV10": -0.17, "rev-vdW-DF2": -0.14, "RPBE-D3": -0.18, "HSE06-D3": -0.18, "ωB97M-V": -0.17}, {"member": "GaN(10-10), with one OH on each top Ga and one H on each top N", "note": "1.0 per nm²; no bond to the surface; its class is unchecked against measurements", "r²SCAN+rVV10": -0.2, "rev-vdW-DF2": -0.15, "RPBE-D3": -0.2, "HSE06-D3": -0.2, "ωB97M-V": -0.2}], "agreement": {"margin": 0.05, "all methods": {"on_each_member's_sign": {"agree": 4, "disagree": 0}, "on_each_pair's_order": {"agree": 0, "disagree": 0, "too_close_to_tell": 6}}, "rev-vdW-DF2 against r²SCAN+rVV10": {"on_each_member's_sign": {"agree": 4, "disagree": 0}, "on_each_pair's_order": {"agree": 1, "disagree": 0, "too_close_to_tell": 5}, "mean_difference": 0.055, "mean_absolute_difference_as_percent_of_the_mean_size": 24.7, "mean_absolute_difference_in_changes_between_members_as_percent_of_their_mean_size": 43.2}, "RPBE-D3 against r²SCAN+rVV10": {"on_each_member's_sign": {"agree": 4, "disagree": 0}, "on_each_pair's_order": {"agree": 0, "disagree": 0, "too_close_to_tell": 6}, "mean_difference": 0.0175, "mean_absolute_difference_as_percent_of_the_mean_size": 10.1, "mean_absolute_difference_in_changes_between_members_as_percent_of_their_mean_size": 67.6}, "HSE06-D3 against r²SCAN+rVV10": {"on_each_member's_sign": {"agree": 4, "disagree": 0}, "on_each_pair's_order": {"agree": 3, "disagree": 0, "too_close_to_tell": 3}, "mean_difference": -0.005, "mean_absolute_difference_as_percent_of_the_mean_size": 2.2, "mean_absolute_difference_in_changes_between_members_as_percent_of_their_mean_size": 10.8}, "ωB97M-V against r²SCAN+rVV10": {"on_each_member's_sign": {"agree": 4, "disagree": 0}, "on_each_pair's_order": {"agree": 3, "disagree": 0, "too_close_to_tell": 3}, "mean_difference": -0.0075, "mean_absolute_difference_as_percent_of_the_mean_size": 3.4, "mean_absolute_difference_in_changes_between_members_as_percent_of_their_mean_size": 18.9}}}]}